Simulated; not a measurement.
{"formula": "Sr2Zn5Sn", "space_group": "Cmcm", "property": "Bader charges", "method": {"name": "r²SCAN, with Bader's analysis of the density", "program": "our DFT code", "known_error": "In our tests on over 100 crystals, our DFT code's and VASP's mean charges of an element differed by 0.01 e in the median, and by about 0.3 e at most, in perchlorates, where our DFT code's match a calculation with all the electrons."}, "notes": ["Sites are numbered by element in the order of the structure's list, and are given only where an element's atoms differ by 0.05 e or more.", "A Bader charge is not an oxidation state: in a salt it's usually smaller, and in an alloy it also counts how the atoms share the space.", "Our own script averages the atoms' charges, and gives any maximum of the density on a bond between two like atoms of a non-metal or metalloid to those atoms.", "Electrons between the atoms, as in an electride, count as an atom's unless the density has a maximum there.", "The values leave out spin–orbit coupling."], "values": {"mean_charges_e": {"Sr": 1.34, "Zn": -0.32, "Sn": -1.08}, "charges_of_unlike_sites_e": {"Zn1": -0.15, "Zn2": -0.38, "Zn3": -0.35}, "mean_basin_volumes_Å3": {"Sr": 19.4, "Zn": 20.7, "Sn": 37.4}}, "structure": {"cell": {"a": 4.622, "b": 16.759, "c": 9.271}, "sites": [["Sr", "4a", 0, 0, 0], ["Sr", "4c", 0, 0.2047, 0.25], ["Zn", "4c", 0, 0.3972, 0.25], ["Zn", "8f", 0, 0.1846, 0.6111], ["Zn", "8f", 0, 0.343, 0.509], ["Sn", "4c", 0, 0.5607, 0.25]], "relaxed_in": "r²SCAN", "starting_structure": "a guess, made by putting other elements into a structure that a learned potential had relaxed, and scaling its cell"}, "ground_state": {"method": "r²SCAN", "program": "our DFT code", "energy_above_hull_meV_per_atom": 70, "magnetic_order": "none"}, "run_times": {"this_property": ["Our DFT code, r²SCAN single point with Bader charges (16 atoms, 270 k-points): 28 s on 16 vCPUs (AMD EPYC)."]}}